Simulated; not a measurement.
{"formula": "Zn3(PO4)2·4H2O", "space_group": "P-1", "property": "effective masses", "method": {"name": "r²SCAN without spin–orbit coupling or phonons, as the bare bands' conductivity masses, averaged over each edge's carriers at 300 K", "program": "The DFT code and BoltzTraP2 26.3.1", "known_error": "We have no test on bands as narrow as its holes', whose masses depend strongly on the functional, and whose real carriers often hop as small polarons, while in our tests the electrons' masses of 12 semiconductors were 8% off HSE06's."}, "notes": ["A carrier's mass is the harmonic mean over directions.", "The distance to the next band is the least at one k-point, among the states within 0.1 eV of the edge.", "Coordinates of k are in the reciprocal axes of the conventional cell.", "The remaining notes are on the crystal's structure and ground state.", "The gap in r²SCAN is typically 20 to 30% too narrow, by our tests."], "caution": "The crystal's structure or ground state is in some doubt; see the notes after the results.", "structure": {"cell": {"a": 5.321, "b": 5.786, "c": 7.502, "alpha": 92.36, "beta": 95.9, "gamma": 90.2}, "sites": [["Zn", "1a", 0, 0, 0], ["Zn", "2i", 0.3027, 0.2449, 0.4033], ["H", "2i", 0.2388, 0.4062, 0.0337], ["H", "2i", 0.2514, 0.3044, 0.8353], ["H", "2i", 0.2518, 0.7735, 0.7631], ["H", "2i", 0.4059, 0.7711, 0.9538], ["P", "2i", 0.1709, 0.7442, 0.3677], ["O", "2i", 0.1099, 0.2837, 0.6062], ["O", "2i", 0.201, 0.9613, 0.2538], ["O", "2i", 0.234, 0.7651, 0.8923], ["O", "2i", 0.2625, 0.5289, 0.267], ["O", "2i", 0.2706, 0.2657, 0.9624], ["O", "2i", 0.3318, 0.7868, 0.5489]], "relaxed_in": "r²SCAN", "starting_structure": "a guess, made by putting other elements into another crystal's structure, and relaxing or resizing it with learned potentials"}, "values": {"electron_mass_mₑ": 0.46, "electron_masses_by_direction_mₑ": {"at 21° from [1−10]": 0.44, "at 23° from the normal to the bc plane": 0.46, "at 7° from c": 0.5}, "electron_density_of_states_mass_mₑ": 0.46, "effective_density_of_conduction_states_at_300_K_per_cm3": 7.8e+18, "conduction_bottom_at": "Γ", "distance_to_the_next_conduction_band_eV": 2.43, "hole_mass_mₑ": 8.4, "hole_masses_by_direction_mₑ": {"at 6° from a": 4.6, "at 19° from [01−1]": 13, "at 10° from [011]": 15}, "hole_density_of_states_mass_mₑ": 8.8, "effective_density_of_valence_states_at_300_K_per_cm3": 6.5e+20, "valence_top_at": "zone-boundary point k = (0.5, −0.5, 0)", "distance_to_the_next_valence_band_eV": 0.0}, "ground_state": {"method": "r²SCAN", "program": "dft", "energy_above_hull_meV_per_atom": 0, "magnetic_order": "none"}, "notes_on_the_results": {"notes": ["The remaining notes are on the crystal's structure and ground state.", "Learned potentials relaxed some other structures of this formula and put them higher, and DFT didn't calculate them, so one may still be lower."]}, "run_times": {"this_property": ["r²SCAN single point with band energies, 5 runs (25 atoms, 40 k-points): from 6 s (bands at 265 k-points) to 35 s (bands at 320 k-points) on 16 vCPUs, summing to 79 s.", "BoltzTraP2, band interpolation and Boltzmann transport (25 atoms, 6 bands, 650 irreducible k-points): 9 s on 4 vCPUs (Intel Xeon).", "Together these used 22 vCPU-minutes."]}}